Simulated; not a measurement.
{"material": "amorphous Si₁₈Sb₁₇Ge₁₀Se₃₉S₁₅.₉", "family": "chalcogenide glasses", "design": {"Ge": 10, "As": 0, "Sb": 17, "Si": 18, "Ga": 0, "chalcogens": {"Se": 71, "S": 29}}, "nominal_atomic_percent": {"Si": 18, "Sb": 17, "Ge": 10, "Se": 39.05, "S": 15.95}, "method": "One small cell of this glass, which a learned potential quenched from the melt. r²SCAN-D3 in the DFT code relaxed the atoms without spin, in a cell whose volume the potential had set, and HSE06 was run on the result. A gap lies between a cell's highest filled and lowest empty levels at Γ. The gap without tail states leaves about four orbitals per hundred atoms out of each band. The formation energy is from the elements' crystals, with no correction. The quench is many orders of magnitude faster than any real melt's, and the glass has no hydrogen or pores, so a deposited film may be denser or lighter. This composition may crystallise or unmix when it is really melted. In tests r²SCAN-D3 lowered the potential's resting cells by 20 to 75 meV/atom, so the potential's structures are approximate.", "check_against_measurements": "None of these values has been checked against measurements.", "atoms_in_the_cell": {"Ge": 8, "S": 13, "Sb": 14, "Se": 32, "Si": 15}, "shows_crystalline_order": false, "formation_energy_ev_per_atom": -0.298, "r2scan_gap_ev": 1.015, "r2scan_gap_without_tail_states_ev": 1.698, "hse06_gap_ev": 1.406, "hse06_gap_without_tail_states_ev": 2.136, "relaxation": {"converged": true, "steps": 10, "energy_change_ev": -1.729, "largest_force_left_ev_per_angstrom": 0.056}, "structure_from_the_learned_potential": {"cubic_cell_side_angstrom": 13.576, "positions_angstrom": {"Ge": [[2.202, 0.276, 3.856], [13.415, 11.266, 8.31], [8.564, 9.113, 6.674], [8.77, 4.46, 12.863], [3.562, 4.153, 0.178], [7.588, 7.383, 12.303], [1.868, 2.698, 4.693], [8.808, 1.802, 10.331]], "S": [[5.419, 0.554, 3.032], [12.922, 9.469, 11.79], [7.106, 4.361, 3.392], [1.461, 7.12, 13.394], [6.882, 5.658, 6.537], [0.694, 9.878, 4.309], [4.93, 12.378, 0.203], [7.112, 0.125, 7.849], [13.507, 13.314, 3.825], [5.871, 10.757, 9.385], [0.057, 6.378, 10.32], [8.357, 1.878, 1.298], [7.596, 10.783, 5.462]], "Sb": [[12.327, 7.77, 8.76], [10.135, 8.922, 2.599], [10.809, 8.454, 5.402], [3.569, 4.812, 4.803], [2.873, 5.877, 7.391], [12.443, 4.12, 6.537], [2.614, 3.269, 8.603], [11.669, 3.733, 9.337], [1.289, 6.084, 3.599], [0.269, 6.598, 6.404], [9.953, 6.078, 9.067], [1.041, 3.03, 0.271], [0.657, 1.944, 6.964], [3.782, 7.486, 12.637]], "Se": [[11.38, 11.186, 2.405], [10.108, 4.945, 1.338], [6.903, 3.217, 9.915], [7.994, 11.966, 2.027], [8.51, 0.872, 4.829], [4.658, 0.283, 10.205], [10.277, 2.641, 12.008], [6.953, 7.744, 3.35], [12.571, 13.464, 9.286], [0.821, 2.243, 11.323], [12.5, 12.874, 12.994], [4.589, 10.477, 3.274], [1.904, 12.149, 11.33], [8.305, 13.119, 11.104], [1.653, 12.194, 6.819], [5.216, 2.407, 13.365], [9.908, 6.522, 11.655], [11.744, 11.445, 6.395], [9.994, 2.051, 8.278], [10.118, 2.571, 4.293], [3.944, 5.15, 11.578], [6.604, 7.432, 9.573], [4.859, 8.638, 6.369], [4.539, 2.389, 7.039], [2.159, 0.766, 1.293], [10.037, 5.963, 4.9], [12.401, 7.839, 1.882], [1.423, 10.55, 1.073], [8.04, 9.783, 12.137], [0.093, 3.77, 3.39], [9.341, 10.103, 8.72], [2.793, 8.674, 10.562]], "Si": [[13.252, 9.898, 2.41], [7.667, 0.52, 2.753], [8.908, 3.511, 2.584], [4.428, 0.723, 1.011], [0.868, 7.939, 11.53], [7.773, 5.998, 4.615], [0.167, 0.047, 11.218], [0.093, 11.745, 5.232], [5.739, 12.066, 2.141], [6.731, 7.66, 7.247], [6.574, 12.731, 9.67], [7.514, 9.531, 9.967], [6.135, 9.475, 4.648], [5.805, 1.603, 8.722], [0.383, 11.132, 12.709]]}}, "structure_relaxed_by_dft": {"cubic_cell_side_angstrom": 13.576, "positions_angstrom": {"Ge": [[2.375, 0.442, 3.999], [13.282, 11.291, 8.571], [8.733, 9.239, 6.754], [8.906, 4.368, 12.697], [3.483, 4.125, 0.51], [7.541, 6.956, 11.788], [2.015, 2.888, 4.612], [8.778, 1.74, 10.298]], "S": [[5.475, 0.378, 2.913], [12.778, 9.365, 11.902], [7.327, 4.278, 3.461], [1.083, 6.843, 0.069], [6.963, 5.708, 6.456], [0.626, 9.896, 4.293], [4.673, 12.245, 0.179], [7.046, 0.18, 7.847], [0.092, 13.514, 4.244], [5.57, 10.934, 9.606], [0.074, 6.354, 10.439], [8.202, 1.977, 1.16], [7.828, 10.736, 5.225]], "Sb": [[12.437, 7.65, 8.671], [10.156, 9.294, 3.064], [11.168, 8.87, 5.756], [3.493, 5.161, 4.636], [2.913, 6.105, 7.285], [12.473, 3.593, 6.466], [2.941, 3.592, 8.602], [11.678, 3.513, 9.206], [0.952, 6.274, 3.756], [0.192, 6.099, 6.626], [10.104, 5.916, 8.805], [0.996, 2.861, 0.25], [1.167, 2.018, 7.022], [3.525, 7.216, 13.219]], "Se": [[11.437, 11.508, 2.506], [10.263, 4.874, 1.186], [6.948, 3.271, 10.001], [7.966, 11.969, 1.7], [8.611, 0.879, 4.6], [4.464, 0.555, 9.992], [10.288, 2.472, 11.953], [6.877, 7.616, 3.279], [12.657, 0.072, 9.207], [1.224, 2.067, 11.344], [12.458, 12.866, 12.89], [4.69, 10.352, 3.168], [1.781, 11.928, 11.177], [8.036, 13.211, 11.198], [1.715, 11.641, 7.056], [4.999, 2.309, 13.244], [9.991, 6.445, 11.412], [11.711, 11.541, 6.402], [9.861, 1.936, 8.194], [10.408, 2.232, 3.847], [3.808, 5.114, 11.833], [6.371, 7.596, 9.42], [5.056, 8.828, 6.349], [4.799, 2.793, 6.927], [2.049, 0.67, 1.407], [10.174, 6.194, 4.827], [12.151, 8.08, 1.944], [1.362, 10.587, 1.043], [7.665, 9.44, 12.211], [0.164, 3.865, 3.26], [9.128, 10.241, 8.884], [2.765, 8.743, 11.229]], "Si": [[13.181, 10.061, 2.395], [7.7, 0.511, 2.556], [9.064, 3.486, 2.476], [4.28, 0.66, 0.877], [0.748, 7.861, 11.794], [7.98, 6.014, 4.561], [0.201, 0.043, 11.147], [0.225, 11.728, 5.396], [5.73, 11.952, 1.991], [6.884, 7.702, 7.149], [6.354, 12.9, 9.689], [7.242, 9.69, 10.035], [6.299, 9.434, 4.542], [5.834, 1.784, 8.63], [0.278, 11.074, 12.663]]}}, "run_times": ["a learned potential's quench at 0.5 K/ps in LAMMPS, 4 melts to a run, 4 runs (400 to 401 atoms): 4,501 to 5,029 s each on 4 vCPUs (Intel Xeon).", "a learned potential's quench of 6 small cells in LAMMPS (82 atoms): 260 s on 4 vCPUs (AMD EPYC).", "r²SCAN-D3 relaxation, 6 runs (80 to 82 atoms): 63 to 196 s each on 16 vCPUs (AMD EPYC, Intel Xeon).", "r²SCAN-D3 single point, 6 runs (80 to 82 atoms): 12 to 20 s each on 16 vCPUs (AMD EPYC, Intel Xeon).", "HSE06 single point, 6 runs (80 to 82 atoms): 34 to 76 s each on 16 vCPUs (AMD EPYC, Intel Xeon)."]}